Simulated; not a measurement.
{"step": "C–H → H in one of that atom's back bonds, in a cell of charge −1", "site": "a dangling bond on C, backed by three Si", "place": "0.8 Å into the 4H-SiC from interface 2, the C face, (000-1), of 4H-SiC under SiO₂", "stack": "SiO₂ on the polar faces of 4H-SiC", "series": ["H that leaves one passivated site, to end in a back bond (at H187, a dangling bond on C, backed by three Si) in a stack of SiO₂ on the polar faces of 4H-SiC, by the charge", "the step X–H → H in one of that atom's back bonds, in a cell of charge −1 (X is the site's own atom), at the dangling bonds in a stack of SiO₂ on the polar faces of 4H-SiC"], "model": "The clean cell has 282 atoms and is 11.1 × 11.1 Å in the plane. It repeats 15 Å of 4H-SiC and 11 Å of amorphous SiO₂, with no vacuum. In the plane the 4H-SiC has r²SCAN's lattice constant (a = 3.078 Å). The film is one small, fully bonded network of about 2.2 g/cm³, which stands in for the glass. Interface 1 has 11 Si–O bonds to the film, with one C adatom on three Si. Interface 2 has eight C–Si and three C–O bonds to the film. The cell is one of 48 networks that were annealed by switching bonds under a model of springs, with eight H atoms on chosen sorts of site. The learned potential PET-MAD relaxed the lowest, and r²SCAN chose among eight for a low energy, a clean gap, a small field in the channel and a usual density. The cell was aged until 47 anneals and pushes with PET-MAD proposed nothing that r²SCAN put 0.01 eV lower. r²SCAN then relaxed its atoms and its period. A real interface has many local structures, and this is only one.", "method": "Plane-wave PAW DFT, with waves that fade out about a cutoff of 510 eV and end at 561, the one k-point (¼, ¼, ¼) and 0.01 eV of Gaussian smearing. A model of springs sketched routes for this step, with its possible partners and the sides from which they meet. PET-MAD and another learned potential followed those, and proposed 3 routes. The meta-GGA r²SCAN took a single point at each one's top, and relaxed the ends of each, with all atoms free in a fixed lattice.", "no_result": "No barrier could be calculated, as no route that was tried had both two stable ends and a converged band.", "each_route_in_r²SCAN": ["Its end relaxed to the start's bonds, or most of the way.", "Its end relaxed to the start's bonds, or most of the way.", "Its end relaxed to the start's bonds, or most of the way."], "what_one_route's_ends_relaxed_to_in_r²SCAN": {"start": [{"atom": "H283", "bonds_angstrom": {"C2": 1.098}}, {"atom": "C2", "bonds_angstrom": {"H283": 1.098, "Si17": 1.861, "Si19": 1.877, "Si16": 1.879}, "bond_angles_degrees": [106.2, 108.3, 108.7, 109.0, 112.2, 112.3]}, {"atom": "Si17", "bonds_angstrom": {"C2": 1.861, "C13": 1.869, "C32": 1.876, "C3": 1.883}, "bond_angles_degrees": [108.6, 109.4, 109.5, 109.6, 109.6, 110.2]}], "end": [{"atom": "H283", "bonds_angstrom": {"C2": 1.098}}, {"atom": "C2", "bonds_angstrom": {"H283": 1.098, "Si17": 1.861, "Si19": 1.876, "Si16": 1.879}, "bond_angles_degrees": [106.2, 108.3, 108.7, 109.0, 112.2, 112.3]}, {"atom": "Si17", "bonds_angstrom": {"C2": 1.861, "C13": 1.869, "C32": 1.876, "C3": 1.883}, "bond_angles_degrees": [108.6, 109.4, 109.5, 109.6, 109.6, 110.2]}]}, "run_times": ["r²SCAN relaxation (282 atoms): 48 s on 16 vCPUs (AMD EPYC).", "r²SCAN single point with a search for lower states in the DFT code (282 atoms): 100 s on 16 vCPUs (AMD EPYC).", "sketches of the reaction's routes from a model of springs: 4 s on 2 vCPUs (AMD EPYC).", "searches for saddles and their ends with a learned potential, and not DFT (282 atoms): 10 s on one shared H100.", "search of the reaction's routes with the learned potential PET-MAD (282 atoms): 1,089 s on 16 vCPUs (AMD EPYC).", "r²SCAN single point, 3 runs (282 atoms): 57 to 135 s each on 16 vCPUs (AMD EPYC, AMD EPYC 9755, Intel Xeon).", "r²SCAN relaxation of a reaction's end in the DFT code, 6 runs (282 atoms): 106 to 246 s each on 16 vCPUs (AMD EPYC, Intel Xeon)."]}